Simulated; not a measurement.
{"formula": "Pd(AsF6)2", "space_group": "P-1", "property": "effective masses", "method": {"name": "r²SCAN+rVV10 without spin–orbit coupling or phonons, as the bare bands' conductivity masses, averaged over each edge's carriers at 300 K", "program": "The DFT code and BoltzTraP2 26.3.1"}, "notes": ["A carrier's mass is the harmonic mean over directions.", "The distance to the next band is the least at one k-point, among the states within 0.1 eV of the edge.", "A density-of-states mass gives the effective density of states at 300 K, and can lie under the conductivity mass where a band isn't parabolic.", "Values are capped at 50 mₑ. A heavier mass is only rough, and the interpolation's noise can make it far too light.", "Coordinates of k are in the reciprocal axes of the conventional cell.", "The remaining notes are on the crystal's structure and ground state.", "A crystal with this formula and space group has been made, but this one began from another, predicted structure, and needn't have the same arrangement of atoms."], "caution": "Some of these results are doubtful; see the notes after them.", "structure": {"cell": {"a": 5.056, "b": 5.065, "c": 8.264, "alpha": 86.21, "beta": 76.09, "gamma": 68.38}, "sites": [["Pd", "1a", 0, 0, 0], ["As", "2i", 0.4746, 0.7658, 0.2693], ["F", "2i", 0.2821, 0.2011, 0.9362], ["F", "2i", 0.238, 0.7152, 0.4391], ["F", "2i", 0.2898, 0.1808, 0.6335], ["F", "2i", 0.26, 0.7094, 0.1282], ["F", "2i", 0.2783, 0.1189, 0.2596], ["F", "2i", 0.3293, 0.59, 0.7641]], "relaxed_in": "r²SCAN+rVV10", "starting_structure": "a guess, made by putting other elements into another crystal's structure, and relaxing or resizing it with learned potentials"}, "values": {"electron_mass_mₑ": 6.9, "electron_masses_by_direction_mₑ": {"along a": 2.5, "at 25° from [01−1]": 49, "at 8° from [1−1−1]": "over 50"}, "electron_density_of_states_mass_mₑ": 12, "effective_density_of_conduction_states_at_300_K_per_cm3": 1e+21, "conduction_bottom_at": "zone-boundary point k = (0.5, 0.5, 0)", "distance_to_the_next_conduction_band_eV": 2.9, "hole_mass_mₑ": 35, "hole_masses_by_direction_mₑ": {"at 8° from [1−10]": 14, "at 8° from [110]": "over 50", "at 2° from the normal to the ab plane": "over 50"}, "hole_density_of_states_mass_mₑ": 25, "effective_density_of_valence_states_at_300_K_per_cm3": 3.1e+21, "valence_top_at": "zone-boundary point k = (0.5, 0.5, 0.5)", "distance_to_the_next_valence_band_eV": 0.67}, "ground_state": {"method": "r²SCAN+rVV10", "program": "dft", "energy_above_hull_meV_per_atom": 46, "magnetic_order": "none"}, "notes_on_the_results": {"notes": ["Electrons, whose edge lies at the zone-boundary point k = (0.5, 0.5, 0): 2.47 mₑ along a, 49.1 at 25° from [01−1] and 150 at 8° from [1−1−1], with a harmonic mean of 6.93. Their density-of-states mass, with all bands and valleys, is 11.8 mₑ. At the edge's own wavevector, the next band lies 3.47 eV higher. Among the states within 0.1 eV of the edge, that vertical distance falls to about 2.90 eV.", "The valence band comes within 0.02 eV of its top at the zone-boundary point k = (0.5, 0.5, 0) too.", "Holes, whose edge lies at the zone-boundary point k = (0.5, 0.5, 0.5): 13.6 mₑ at 8° from [1−10], 80 at 8° from [110] and 860 at 2° from the normal to the ab plane, with a harmonic mean of 34.5. Their band comes within 0.02 eV of that edge at the zone-boundary point k = (0.5, 0.5, 0), where the gap counts as direct. Their density-of-states mass, with all bands and valleys, is 24.8 mₑ. At the edge's own wavevector, the next band lies 0.80 eV lower. Among the states within 0.1 eV of the edge, that vertical distance falls to about 0.67 eV.", "The gap of these bands, 0.99 eV, is well under HSE06's with spin–orbit coupling, 2.95, so their edges may be other states than the real ones, or have other shapes.", "The remaining notes are on the crystal's structure and ground state.", "The crystal lies 46 meV per atom above another structure of this formula, one from our own calculations in space group P-1 too, with much the same sites but 4% smaller in volume.", "In our tests on compounds of Rh, Ir, Pd, Pt or Au with oxygen or a halogen, so narrow a gap in r²SCAN+rVV10 was typically 45 to 65% narrower than HSE06's, which may itself be too wide."], "on_the_method": {"known_error": "We have no test on bands as narrow as its electrons' and holes', whose masses depend strongly on the functional, and whose real carriers often hop as small polarons."}}, "run_times": {"this_property": ["r²SCAN+rVV10 single point with band energies, 5 runs (15 atoms, 120 k-points): from 8 s (bands at 1 k-point) to 20 s (bands at 320 k-points) on 16 vCPUs (AMD EPYC), summing to 79 s.", "BoltzTraP2, band interpolation and Boltzmann transport (15 atoms, 2 bands, 426 irreducible k-points): 5 s on 4 vCPUs (AMD EPYC).", "Together these used 21 vCPU-minutes."]}}